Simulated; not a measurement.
{"material": "P4₂/mnm MnO₂(101) on Pnma BaI₂(001)", "family": "junctions of semiconductors and insulators", "design": {"substrate": "BaI2", "film": "MnO2", "fit": 1}, "method": "One abrupt interface between two stoichiometric slabs in vacuum, at 0 K, with the film strained to the substrate. Indices are on the axes of each space group's standard setting. Each crystal was relaxed beforehand in r²SCAN+rVV10 in VASP. The learned potential PET-MAD ranked its faces and endings, and with D3 chose the arrangement, and but for magnetic metals and some other magnets set the film's thinning and inner displacements and each slab's far face, which DFT holds as they are. r²SCAN+rVV10 in our DFT code (PAW, 480 eV, dipole correction) relaxed up to 6 Å on each side of the interface, and the same atoms of each slab alone, for up to three pairs of endings. The values are those of the pair with the highest work of separation less the cost of its two cuts, which is the potential's less what the bare slabs gain in DFT. Band edges are those of the unstrained bulk crystals in HSE06, plus any spin–orbit shift from r²SCAN in VASP, lined up by the atoms' potentials in each slab's middle, and followed to the interface along any field there.", "check_against_measurements": {"summary": "The valence offsets were compared with published measurements on 103 pairs, whatever face was measured, and the conduction offsets on 40, many of them derived from measured gaps. They were 0.91 and 0.93 eV off (root mean square). Half of the valence offsets were within 0.38 eV, but 19 missed by over 1 eV, and the worst by 3.9 eV. Sorted afterwards, those with a face that is said to be made neutral by a partly filled plane, or with a warning of a field, did no better than predicting no change, and those with a gap of over 6 eV were about 1.2 eV off. The work and the dipole are unchecked. About a fifth of the library was added after this comparison: most of its magnets, ordered alloys and semimetals, every crystal of over 24 atoms, and those with Pr, Nd or a noble gas.", "properties": {"valence offset": {"bar": "missed, with a mean error in a change of 0.92 eV, against a bar of 0.35 and 1.76 for predicting no change", "least_change_taken_as_resolved": "0.95 eV"}, "conduction offset": {"bar": "missed, with a mean error in a change of 0.70 eV, against a bar of 0.35 and 1.42 for predicting no change", "least_change_taken_as_resolved": "0.95 eV"}}}, "warnings": ["HSE06 can miss a magnet's gap by over 1 eV. It makes those of iron(III)'s and chromium(III)'s oxides too wide, and those of manganese(II)'s compounds too narrow.", "Nothing tests how far the two crystals would react in time, or whether this interface could be grown. Other faces, endings or oxygen contents can give very different values."], "substrate": {"formula": "BaI2", "space_group": "Pnma", "lattice_lengths_A": [8.895, 5.285, 10.696], "face": "(001)", "cells_in_the_ending": 1, "outer_planes_before_relaxing": "I, Ba at 0.5 Å, I at 1.0 Å, I at 2.5 Å", "on_the_relaxed_bare_face": "each element's outermost atom lies at a depth of 0.0 Å for I and 0.9 Å for Ba", "hse06_gap_eV": 3.9, "r2scan_rvv10_gap_without_spin_orbit_coupling_eV": 3.68, "spin_orbit_coupling_included": true, "bare_ionisation_energy_eV": 5.89, "bare_electron_affinity_eV": 1.99}, "film": {"formula": "MnO2", "space_group": "P4_2/mnm", "lattice_lengths_A": [4.381, 4.381, 2.862], "face": "(101)", "cells_in_the_ending": 1, "outer_planes_before_relaxing": "O₂, Mn₂ at 0.7 Å, O₂ at 1.5 Å, O₂ at 2.4 Å", "on_the_relaxed_bare_face": "each element's outermost atom lies at a depth of 0.0 Å for O and 0.7 Å for Mn", "space_group_note": "The group is that without the spins. The cell was relaxed in a magnetic order of lower symmetry.", "note": "The lattice lengths are the unstrained crystal's, and the bare levels the strained film's.", "hse06_gap_eV": 1.77, "r2scan_rvv10_gap_without_spin_orbit_coupling_eV": 0.38, "spin_orbit_coupling_included": false, "bare_ionisation_energy_eV": 7.82, "bare_electron_affinity_eV": 6.04}, "fit": "2 cells of MnO₂(101) on 1 of BaI₂(001), with [10-1] along [010], in 47.0 Å² and 132 atoms; the film is strained by +1.5% and +1.0% in the plane and −0.8% along its normal", "values": {"valence_offset_eV": -1.19, "conduction_offset_eV": -3.31, "work_of_separation_J_per_m2": 0.65, "shortest_distance_across_A": 2.72, "interface_dipole_eV": 0.74, "alignment": "staggered (type II), with the lower conduction edge in MnO₂ and the higher valence edge in BaI₂"}, "standard_errors": {}, "definitions": {"valence_offset_eV": "The film's valence edge less the substrate's.", "conduction_offset_eV": "The film's conduction edge less the substrate's.", "work_of_separation_J_per_m2": "The energy to part the interface into two relaxed slabs, with the film still strained.", "shortest_distance_across_A": "The shortest distance between an atom of the substrate and one of the film.", "interface_dipole_eV": "How far joining raises the film's levels against the substrate's, from where a common vacuum level puts them."}, "search": ["the learned potential PET-MAD, with D3's dispersion, relaxed 32 placings, and has a work of separation of 0.48 J/m² for this one", "BaI₂ ends, before relaxing and in one cell of its face, in I, Ba at 0.5 Å, I at 1.0 Å, I at 2.5 Å", "MnO₂ ends, before relaxing and in one cell of its face, in O₂, Mn₂ at 0.7 Å, O₂ at 1.5 Å, O₂ at 2.4 Å", "the potential has no spin, and was given Ge in place of Mn"], "other_endings": [], "bonding": "shortest distance across 2.72 Å (O–Ba, the film's atom first); contacts within 1.17 times their covalent radii and 0.7 Å of both atoms' shortest: O–Ba 4.3 per nm² at 2.72–2.79 Å, Mn–I 2.1 per nm² at 2.80 Å", "magnetism": ["bulk MnO₂ is antiferromagnetic, with 2.7 µB on Mn, which came lowest from 7 collinear starts in VASP's r²SCAN before it was relaxed, by 5 meV for each magnetic atom; longer and non-collinear orders weren't tried, and the real crystal's may differ", "in our DFT code's spheres, which differ from VASP's, its magnetic atoms nearest the interface have 2.2 to 2.4 µB on Mn, against 2.2 µB on Mn at the bare face; inside the slab they have 2.4 µB on Mn", "MnO₂'s cells are counted as magnetic ones, and its slab's moments needn't cancel", "with spins started as in the bulk, the joined cell has 0.0 µB, and its parts 0.0"], "moments_of_the_structures_atoms_bohr_magnetons": [0.0, 0.0, 0.0, 0.0, 0.0, 0.0, 0.0, 0.0, -0.0, -0.0, 0.0, 0.0, 0.0, 0.0, 0.0, 0.0, 0.0, -0.0, 0.0, 0.0, -0.0, -0.0, -0.0, 0.03, -0.03, 0.03, 2.15, -2.15, -0.09, 0.09, -0.02, 0.02, 2.41, -2.41, -0.03, 0.03, -0.08, 0.08, 2.4, -2.4, -0.06, 0.06, -0.05, 0.06, 2.4, -2.4, -0.06, 0.06, -0.06, 0.06, 2.4, -2.4, -0.06, 0.06, -0.06, 0.06, 2.4, -2.4, -0.05, 0.06, -0.06, 0.06, 2.4, -2.4, -0.05, 0.06, -0.04, 0.05, 2.37, -2.38, -0.03, 0.03, -0.05, 0.07, 2.31, -2.43, -0.04, 0.02, -0.03, 0.03, 2.15, -2.15, -0.09, 0.09, -0.02, 0.02, 2.41, -2.41, -0.03, 0.03, -0.08, 0.08, 2.4, -2.4, -0.06, 0.06, -0.05, 0.06, 2.4, -2.4, -0.06, 0.06, -0.06, 0.06, 2.4, -2.4, -0.06, 0.06, -0.06, 0.06, 2.4, -2.4, -0.06, 0.06, -0.06, 0.06, 2.4, -2.4, -0.06, 0.06, -0.06, 0.05, 2.37, -2.35, -0.03, 0.03, -0.05, 0.06, 2.2, -2.2, -0.04, 0.04], "structure": {"cell_A": [[5.285, 0.0, 0.0], [0.0, 8.895, 0.0], [0.0, 0.0, 56.0]], "symbols": "I Ba I I Ba I I Ba I I Ba I I Ba I I Ba I I Ba I I Ba I O O Mn Mn O O O O Mn Mn O O O O Mn Mn O O O O Mn Mn O O O O Mn Mn O O O O Mn Mn O O O O Mn Mn O O O O Mn Mn O O O O Mn Mn O O O O Mn Mn O O O O Mn Mn O O O O Mn Mn O O O O Mn Mn O O O O Mn Mn O O O O Mn Mn O O O O Mn Mn O O O O Mn Mn O O O O Mn Mn O O", "substrate_atoms": 24, "positions_from_the_learned_potential_A": [[3.95, 8.77, 6.78], [1.31, 6.72, 7.64], [1.32, 3.15, 7.59], [3.95, 5.6, 9.44], [3.95, 2.14, 9.74], [1.32, 8.65, 10.48], [1.32, 4.21, 12.18], [3.96, 6.66, 12.69], [3.96, 1.27, 13.23], [1.32, 7.62, 14.72], [1.32, 2.24, 15.25], [3.96, 4.69, 15.77], [3.96, 0.24, 17.53], [1.32, 6.69, 18.04], [1.32, 3.17, 18.57], [3.96, 5.72, 20.07], [3.96, 2.21, 20.6], [1.32, 8.66, 21.12], [1.32, 4.16, 22.89], [3.94, 6.65, 23.44], [3.97, 1.19, 23.88], [1.29, 7.48, 25.49], [1.34, 2.07, 25.96], [3.99, 4.21, 26.61], [1.94, 3.84, 49.22], [4.58, 4.62, 49.22], [3.1, 0.44, 48.34], [0.45, 3.56, 48.34], [4.61, 2.36, 47.66], [1.97, 1.65, 47.66], [0.7, 4.07, 46.62], [3.35, 4.39, 46.62], [1.88, 0.94, 45.93], [4.53, 3.07, 45.93], [3.02, 2.23, 45.19], [0.38, 1.78, 45.19], [4.45, 3.97, 44.27], [1.81, 4.49, 44.27], [0.31, 0.89, 43.53], [2.95, 3.12, 43.54], [1.42, 2.27, 42.82], [4.08, 1.74, 42.82], [2.89, 3.96, 41.87], [0.24, 4.5, 41.86], [4.01, 0.89, 41.16], [1.37, 3.12, 41.16], [5.13, 2.27, 40.44], [2.5, 1.74, 40.45], [1.31, 3.96, 39.49], [3.94, 4.5, 39.49], [2.43, 0.89, 38.78], [5.07, 3.12, 38.78], [3.55, 2.27, 38.06], [0.91, 1.74, 38.07], [5.02, 3.96, 37.11], [2.36, 4.5, 37.11], [0.85, 0.89, 36.4], [3.49, 3.12, 36.4], [1.97, 2.27, 35.68], [4.62, 1.74, 35.69], [3.43, 3.96, 34.74], [0.78, 4.5, 34.73], [4.55, 0.89, 34.02], [1.91, 3.12, 34.02], [0.39, 2.28, 33.28], [3.06, 1.75, 33.27], [1.84, 3.97, 32.34], [4.49, 4.47, 32.34], [3.01, 0.87, 31.62], [0.32, 3.15, 31.58], [4.12, 2.23, 30.85], [1.48, 1.77, 30.96], [0.25, 3.95, 29.84], [2.86, 4.51, 29.88], [1.38, 1.0, 29.34], [4.08, 2.9, 29.1], [2.57, 2.08, 28.41], [0.01, 1.63, 28.36], [1.94, 8.28, 49.22], [4.58, 0.17, 49.22], [3.1, 4.89, 48.34], [0.45, 8.01, 48.34], [4.61, 6.81, 47.66], [1.97, 6.1, 47.66], [0.7, 8.51, 46.62], [3.35, 8.84, 46.62], [1.88, 5.39, 45.93], [4.53, 7.52, 45.93], [3.02, 6.68, 45.19], [0.38, 6.23, 45.19], [4.45, 8.42, 44.27], [1.81, 0.04, 44.27], [0.31, 5.34, 43.53], [2.95, 7.57, 43.54], [1.42, 6.72, 42.82], [4.08, 6.18, 42.82], [2.89, 8.41, 41.87], [0.24, 0.05, 41.86], [4.01, 5.34, 41.16], [1.37, 7.57, 41.16], [5.13, 6.72, 40.44], [2.5, 6.18, 40.45], [1.31, 8.41, 39.49], [3.94, 0.05, 39.49], [2.43, 5.34, 38.78], [5.07, 7.57, 38.78], [3.55, 6.72, 38.06], [0.91, 6.18, 38.07], [5.02, 8.41, 37.11], [2.36, 0.05, 37.11], [0.85, 5.34, 36.4], [3.49, 7.57, 36.4], [1.97, 6.72, 35.68], [4.62, 6.18, 35.69], [3.43, 8.41, 34.74], [0.78, 0.05, 34.73], [4.55, 5.34, 34.02], [1.91, 7.57, 34.02], [0.39, 6.73, 33.3], [3.04, 6.17, 33.29], [1.86, 8.43, 32.37], [4.51, 0.04, 32.35], [2.97, 5.28, 31.63], [0.35, 7.6, 31.66], [4.13, 6.67, 30.99], [1.48, 6.23, 30.98], [0.25, 8.42, 29.94], [2.89, 8.89, 29.95], [1.43, 5.61, 29.29], [4.05, 7.32, 29.31], [2.61, 6.76, 28.46], [5.27, 6.26, 28.48]], "relaxed_positions_A": [[3.95, 8.77, 6.78], [1.31, 6.72, 7.64], [1.32, 3.15, 7.59], [3.95, 5.6, 9.44], [3.95, 2.14, 9.74], [1.32, 8.65, 10.48], [1.32, 4.21, 12.18], [3.96, 6.66, 12.69], [3.96, 1.27, 13.23], [1.32, 7.62, 14.72], [1.32, 2.24, 15.25], [3.96, 4.69, 15.77], [3.96, 0.24, 17.53], [1.32, 6.69, 18.04], [1.32, 3.17, 18.57], [3.96, 5.72, 20.07], [3.96, 2.21, 20.6], [1.32, 8.66, 21.12], [1.31, 4.27, 22.95], [3.94, 6.75, 23.42], [3.95, 1.25, 23.91], [1.29, 7.55, 25.61], [1.31, 2.15, 25.98], [3.96, 4.29, 26.62], [1.98, 3.81, 49.09], [4.62, 4.59, 49.09], [3.14, 0.41, 48.21], [0.5, 3.53, 48.21], [4.65, 2.33, 47.53], [2.01, 1.62, 47.53], [0.75, 4.03, 46.49], [3.39, 4.36, 46.49], [1.93, 0.91, 45.8], [4.57, 3.04, 45.8], [3.07, 2.2, 45.06], [0.43, 1.75, 45.06], [4.49, 3.94, 44.14], [1.85, 4.46, 44.14], [0.35, 0.86, 43.41], [2.99, 3.09, 43.41], [1.47, 2.24, 42.69], [4.12, 1.71, 42.7], [2.94, 3.93, 41.74], [0.28, 4.47, 41.74], [4.05, 0.86, 41.03], [1.41, 3.09, 41.03], [5.17, 2.24, 40.31], [2.54, 1.71, 40.32], [1.35, 3.93, 39.36], [3.99, 4.47, 39.36], [2.47, 0.86, 38.65], [5.11, 3.09, 38.65], [3.59, 2.24, 37.93], [0.96, 1.71, 37.94], [5.06, 3.93, 36.98], [2.41, 4.47, 36.98], [0.89, 0.86, 36.27], [3.53, 3.09, 36.27], [2.01, 2.24, 35.56], [4.66, 1.71, 35.56], [3.48, 3.93, 34.61], [0.82, 4.47, 34.6], [4.59, 0.86, 33.89], [1.95, 3.09, 33.89], [0.42, 2.24, 33.17], [3.08, 1.72, 33.18], [1.87, 3.94, 32.23], [4.52, 4.44, 32.22], [3.04, 0.85, 31.51], [0.34, 3.13, 31.48], [4.14, 2.21, 30.78], [1.5, 1.75, 30.84], [0.28, 3.94, 29.8], [2.93, 4.42, 29.85], [1.38, 0.97, 29.26], [4.03, 2.97, 29.09], [2.55, 2.08, 28.41], [-0.03, 1.72, 28.4], [1.98, 8.25, 49.09], [4.62, 0.14, 49.09], [3.14, 4.86, 48.21], [0.5, 7.98, 48.21], [4.65, 6.78, 47.53], [2.01, 6.07, 47.53], [0.75, 8.48, 46.49], [3.39, 8.81, 46.49], [1.93, 5.36, 45.8], [4.57, 7.49, 45.8], [3.07, 6.65, 45.06], [0.43, 6.2, 45.06], [4.49, 8.39, 44.14], [1.85, 0.01, 44.14], [0.35, 5.31, 43.41], [2.99, 7.54, 43.41], [1.47, 6.69, 42.69], [4.12, 6.15, 42.7], [2.94, 8.38, 41.74], [0.28, 0.02, 41.74], [4.05, 5.31, 41.03], [1.41, 7.54, 41.03], [5.17, 6.69, 40.31], [2.54, 6.15, 40.32], [1.35, 8.38, 39.36], [3.99, 0.02, 39.36], [2.47, 5.31, 38.65], [5.11, 7.54, 38.65], [3.59, 6.69, 37.93], [0.96, 6.15, 37.94], [5.06, 8.38, 36.98], [2.41, 0.02, 36.98], [0.89, 5.31, 36.27], [3.53, 7.54, 36.27], [2.01, 6.69, 35.56], [4.66, 6.15, 35.56], [3.48, 8.38, 34.61], [0.82, 0.02, 34.6], [4.59, 5.31, 33.89], [1.95, 7.54, 33.89], [0.42, 6.69, 33.2], [3.06, 6.15, 33.19], [1.89, 8.4, 32.24], [4.53, 0.01, 32.24], [3.0, 5.24, 31.52], [0.37, 7.59, 31.54], [4.11, 6.67, 30.88], [1.47, 6.16, 30.88], [0.29, 8.42, 29.89], [2.93, 8.88, 29.87], [1.39, 5.49, 29.24], [4.02, 7.39, 29.26], [2.6, 6.64, 28.55], [5.26, 6.28, 28.55]], "largest_force_eV_per_A": 0.055}, "run_times": ["structure search with the learned potential PET-MAD and D3 (132 atoms): 409 s on 16 vCPUs (AMD EPYC).", "r²SCAN+rVV10 potentials and edges of a bulk crystal in our DFT code, 2 runs (6 to 12 atoms): 6 to 7 s each on 16 vCPUs (AMD EPYC).", "HSE06 band edges of a bulk crystal in our DFT code, 2 runs (6 to 12 atoms): 12 to 20 s each on 16 vCPUs (AMD EPYC).", "r²SCAN+rVV10 relaxation of a slab in our DFT code, 3 runs (24 to 132 atoms): 33 to 1,979 s each on 16 vCPUs (Intel Xeon).", "r²SCAN+rVV10 single point of a slab in our DFT code (132 atoms): 394 s on 60 vCPUs (Intel Xeon).", "r²SCAN+rVV10 single point of a slab in our DFT code, 2 runs (24 to 108 atoms): 48 to 225 s each on 16 vCPUs (Intel Xeon)."]}